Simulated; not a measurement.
{"formula": "BaPd12B6", "space_group": "R-3m", "property": "plasma frequency and Fermi velocity", "method": {"name": "r²SCAN", "program": "The DFT code and BoltzTraP2 26.3.1", "known_error": "In our tests on 28 metals, its plasma frequencies missed the measured ones by 13% in the median and were mostly too high, most of all in the magnets Fe and FeSn, at 1.7 and 2.6 times the measured."}, "notes": ["BoltzTraP2 interpolated the bands from 627 irreducible k-points. The sums over the Fermi surface are at 300 K, without spin–orbit coupling. The plasma frequency is Drude's, unscreened. All electrons are taken to have one mean free path λ, which isn't calculated. Correlations that make electrons heavier are left out."], "values": {"plasma_frequency_eV": 3.16, "rms_fermi_velocity_1e5_m_per_s": 3.86, "resistivity_times_mean_free_path_1e-16_ohm_m2": 19.9, "lowest_plasma_frequency_eV": 2.87, "highest_plasma_frequency_eV": 3.29, "resistivity_times_mean_free_path_along_best_axis_1e-16_ohm_m2": 19.0, "resistivity_times_mean_free_path_along_worst_axis_1e-16_ohm_m2": 22.0}, "structure": {"cell": {"a": 10.603, "c": 8.108}, "sites": [["Ba", "3a", 0, 0, 0], ["Pd", "18g", 0.3708, 0, 0.5], ["Pd", "18h", 0.0921, 0.9079, 0.3704], ["B", "18h", 0.134, 0.866, 0.6374]], "relaxed_in": "r²SCAN", "starting_structure": "a guess, made by putting other elements into another crystal's structure, and relaxing or resizing it with learned potentials"}, "ground_state": {"method": "r²SCAN", "program": "dft", "energy_above_hull_meV_per_atom": 64, "magnetic_order": "none"}, "notes_on_the_results": {"notes": ["The plasma frequency is 3.29 eV in the ab plane and 2.87 along c, with a root mean square of 3.16. On their own k-mesh, these sums have 0.36 states per eV and atom at the Fermi level.", "The resistivity times λ is 19.0 × 10⁻¹⁶ Ω m² in the ab plane and 22.0 along c, with a harmonic mean of 19.9."]}, "run_times": {"this_property": ["r²SCAN single point with band energies, 7 runs (19 atoms, 176 k-points): from 16 s (bands at 44 k-points) to 1.7 min (bands at 627 k-points) on 16 vCPUs, summing to 5.4 min.", "BoltzTraP2, band interpolation and Boltzmann transport, 4 runs (19 atoms, 7 bands): from 3 s (44 irreducible k-points) to 4 s (627 irreducible k-points) on 4 vCPUs (Intel Xeon), summing to 13 s.", "Together these used 88 vCPU-minutes."]}}